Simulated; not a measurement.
{"formula": "La3Zn2Ga3", "space_group": "Cmcm", "property": "plasma frequency and Fermi velocity", "method": {"name": "r²SCAN", "program": "The DFT code and BoltzTraP2 26.3.1", "known_error": "In our tests on 28 metals, its plasma frequencies missed the measured ones by 13% in the median and were mostly too high, most of all in the magnets Fe and FeSn, at 1.7 and 2.6 times the measured."}, "notes": ["BoltzTraP2 interpolated the bands from 707 irreducible k-points. The sums over the Fermi surface are at 300 K, without spin–orbit coupling. The plasma frequency is Drude's, unscreened. All electrons are taken to have one mean free path λ, which isn't calculated. Correlations that make electrons heavier are left out."], "structure": {"cell": {"a": 4.639, "b": 10.796, "c": 15.224}, "sites": [["La", "4c", 0, 0.1128, 0.25], ["La", "8f", 0, 0.3905, 0.1051], ["Zn", "8f", 0, 0.3055, 0.5982], ["Ga", "4c", 0, 0.816, 0.25], ["Ga", "8f", 0, 0.1096, 0.0367]], "relaxed_in": "r²SCAN", "starting_structure": "a guess, made by putting other elements into a known structure and scaling its cell"}, "values": {"plasma_frequency_eV": 1.51, "rms_fermi_velocity_1e5_m_per_s": 2.97, "resistivity_times_mean_free_path_1e-16_ohm_m2": 69.7, "lowest_plasma_frequency_eV": 1.32, "highest_plasma_frequency_eV": 1.62, "resistivity_times_mean_free_path_along_best_axis_1e-16_ohm_m2": 58.2, "resistivity_times_mean_free_path_along_worst_axis_1e-16_ohm_m2": 86.8}, "ground_state": {"method": "r²SCAN", "program": "dft", "energy_above_hull_meV_per_atom": 17, "magnetic_order": "none"}, "notes_on_the_results": {"notes": ["The plasma frequency is 1.62 eV along b, 1.56 along a and 1.32 along c, with a root mean square of 1.51. On their own k-mesh, these sums have 0.23 states per eV and atom at the Fermi level.", "The resistivity times λ is 58.2 × 10⁻¹⁶ Ω m² along b, 69.6 along a and 86.8 along c, with a harmonic mean of 69.7."]}, "run_times": {"this_property": ["r²SCAN single point with band energies, 7 runs (16 atoms, 120 k-points): from 18 s (bands at 50 k-points) to 78 s (bands at 320 k-points) on 16 vCPUs, summing to 5.5 min.", "BoltzTraP2, band interpolation and Boltzmann transport, 4 runs (16 atoms, 9 bands): from 2 s (50 irreducible k-points) to 4 s (707 irreducible k-points) on 4 vCPUs (Intel Xeon), summing to 10 s.", "Together these used 89 vCPU-minutes."]}}